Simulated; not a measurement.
{"formula": "SrAgP3O9", "space_group": "P-1", "property": "orbital make-up of the electronic states", "method": {"name": "r²SCAN, with Löwdin's projections of the states", "program": "our DFT code", "known_error": "In our tests on 61 crystals, our DFT code and VASP agreed within 0.05 eV on a centre and 1 point on a share nine times in ten, but another choice of orbitals often changes a share by 10 to 60% of itself, and typically moves a centre by 0.1 eV, or by 0.3 for an early metal's d and 0.7 for a metal's p."}, "notes": ["Our DFT code projects the states on free atoms' orbitals, made orthogonal by Löwdin's method, and our own script averages over energy, so counts and shares are approximate.", "A shell's centre is the mean energy of the middle 80% of its filled states, over all its element's atoms, and its marks are the means around their 10% and 90% points. Its count includes its share of the bonds, so a formally empty shell has one too.", "What a shell has below the lowest energy that is counted, as in the 2s bands of N, O and F, is left out, so its count can be short.", "Energies are from the valence-band top, and states are counted down to −12 eV. A shell may have gaps between its marks, so its centre is a mean and needn't be a level. Weight in a distant band can pull a mark far out, and the centre too.", "The shares of the highest filled and the lowest empty state are means over any states that are degenerate with them. Those within 0.3 eV can differ, since a flatter band nearby can outweigh that state.", "The empty d shell of Sr is projected on for the shares, and not for the counts.", "The d shell of Sr is wide enough to take in part of the neighbours' states, so its weight in the filled states can be too high.", "The remaining notes are on the crystal's structure and ground state.", "r²SCAN puts Cu's and Ag's filled d levels too high, so such a compound's gap is typically 0.8 to 1.5 eV too narrow, and can close."], "caution": "Some of these results are doubtful; see the notes after them.", "values": {"filled_shells": {"Ag 4d": {"electrons_per_atom": 9.9, "centre_eV": -1.02, "lower_mark_eV": -2.8, "upper_mark_eV": -0.2}, "P 3p": {"electrons_per_atom": 1.0, "centre_eV": -6.39, "lower_mark_eV": -10.0, "upper_mark_eV": -3.0}, "O 2p": {"electrons_per_atom": 4.9, "centre_eV": -3.97, "lower_mark_eV": -7.4, "upper_mark_eV": -1.8}}, "shares_within_0.3_eV_of_the_valence_band_top_percent": {"Ag 4d": 73, "O 2p": 22, "P 3p": 1, "the rest": 3}, "shares_within_0.3_eV_of_the_conduction_band_bottom_percent": {"O 2p": 6, "Sr 4d": 1, "P 3p": 1, "Ag 4d": 1, "the rest": 91}, "shares_of_the_highest_filled_state_percent": {"Ag 4d": 69, "O 2p": 28, "the rest": 3}, "shares_of_the_lowest_empty_state_percent": {"O 2p": 4, "Sr 4d": 1, "P 3p": 1, "Ag 4d": 1, "the rest": 93}}, "structure": {"cell": {"a": 6.804, "b": 7.193, "c": 7.871, "alpha": 83.58, "beta": 81.33, "gamma": 83.99}, "sites": [["Ag", "2i", 0.0184, 0.1031, 0.1543], ["Sr", "2i", 0.4957, 0.7674, 0.8592], ["P", "2i", 0.1078, 0.6128, 0.2259], ["P", "2i", 0.3072, 0.8277, 0.4425], ["P", "2i", 0.3311, 0.2884, 0.7747], ["O", "2i", 0.1263, 0.3531, 0.7058], ["O", "2i", 0.1634, 0.7543, 0.076], ["O", "2i", 0.1611, 0.41, 0.2086], ["O", "2i", 0.1915, 0.6635, 0.3938], ["O", "2i", 0.2652, 0.8333, 0.6329], ["O", "2i", 0.2771, 0.0025, 0.325], ["O", "2i", 0.3214, 0.1093, 0.8932], ["O", "2i", 0.4118, 0.4413, 0.849], ["O", "2i", 0.4612, 0.2531, 0.5921]], "relaxed_in": "r²SCAN", "starting_structure": "a guess, made by putting other elements into another crystal's structure, and relaxing or resizing it with learned potentials"}, "ground_state": {"method": "r²SCAN", "program": "our DFT code", "energy_above_hull_meV_per_atom": 0, "magnetic_order": "none"}, "notes_on_the_results": {"notes": ["The rest of the states lies in shells that aren't named, such as most elements' outer s, or in no orbital, as between the atoms. At the conduction-band bottom it is so large that the named shells are a poor description. Most metals' empty p shells aren't projected on, so their neighbours' counts and shares take in part of that weight."]}, "run_times": {"this_property": ["Our DFT code, r²SCAN single point with density of states, 2 runs (28 atoms, 4×4×4 k-mesh, 504-point k-mesh for the density of states): 70 to 78 s each on 16 vCPUs (AMD EPYC).", "Of these, the runs added for the analysis of the shells (methods run: r²SCAN) used 21 vCPU-minutes.", "Of these, the runs added for the analysis of the band edges (methods run: r²SCAN) used 19 vCPU-minutes.", "A calculation may also rest on runs that weren't added for it."]}}